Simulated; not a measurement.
{"formula": "ScHf4Se8", "space_group": "R-3m", "property": "orbital make-up of the electronic states", "method": {"name": "r²SCAN, with Löwdin's projections of the states", "program": "our DFT code", "known_error": "In our tests on 61 crystals, our DFT code and VASP agreed within 0.05 eV on a centre and 1 point on a share nine times in ten, but another choice of orbitals often changes a share by 10 to 60% of itself, and typically moves a centre by 0.1 eV, or by 0.3 for an early metal's d and 0.7 for a metal's p."}, "notes": ["Our DFT code projects the states on free atoms' orbitals, made orthogonal by Löwdin's method, and our own script averages over energy, so counts and shares are approximate.", "A shell's centre is the mean energy of the middle 80% of its filled states, over all its element's atoms, and its marks are the means around their 10% and 90% points. Its count includes its share of the bonds, so a formally empty shell has one too.", "Energies are from the Fermi level, and states are counted down to −17 eV. A shell may have gaps between its marks, so its centre is a mean and needn't be a level. Weight in a distant band can pull a mark far out, and the centre too.", "Densities of states are of both spins, and are converged to about 5%, except beside narrow peaks and in dips. Those at the Fermi level are averaged over about 0.1 eV, so beside a steep edge they take in its tail.", "The rest of the states lies in shells that aren't named, such as most elements' outer s, or in no orbital, as between the atoms. Most metals' empty p shells aren't projected on, so their neighbours' counts and shares take in part of that weight.", "The d shell of Sc is wide enough to take in part of the neighbours' states, so its weight in the filled states and at the Fermi level can be too high.", "These states are calculated without spin–orbit coupling, which would split Hf 5d and Se 4p."], "values": {"filled_shells": {"Sc 3d": {"electrons_per_atom": 1.8, "centre_eV": null, "lower_mark_eV": null, "upper_mark_eV": -0.3}, "Hf 5d": {"electrons_per_atom": 2.9, "centre_eV": null, "lower_mark_eV": null, "upper_mark_eV": -0.5}, "Se 4p": {"electrons_per_atom": 4.5, "centre_eV": -4.2, "lower_mark_eV": -5.9, "upper_mark_eV": -2.5}}, "states_at_the_fermi_level_per_eV_per_atom": 0.34, "mean_states_per_eV_per_atom_in_ranges_from_the_fermi_level": {"−1.5 to 0 eV": 0.15, "−0.3 to 0 eV": 0.32, "0 to 0.3 eV": 0.41, "0 to 1.5 eV": 0.6}, "shares_at_the_fermi_level_percent": {"Hf 5d": 64, "Se 4p": 15, "Sc 3d": 15, "the rest": 6}, "states_at_the_fermi_level_per_eV_per_atom_of_its_element": {"Sc 3d": 0.68, "Hf 5d": 0.71, "Se 4p": 0.086}}, "structure": {"cell": {"a": 7.476, "c": 19.068}, "sites": [["Sc", "3a", 0, 0, 0], ["Hf", "3b", 0, 0, 0.5], ["Hf", "9d", 0.5, 0, 0.5], ["Se", "6c", 0, 0, 0.2482], ["Se", "18h", 0.1642, 0.8358, 0.5846]], "relaxed_in": "r²SCAN", "starting_structure": "a guess, made by putting other elements into another crystal's structure, and relaxing or resizing it with learned potentials"}, "ground_state": {"method": "r²SCAN", "program": "our DFT code", "energy_above_hull_meV_per_atom": 0, "magnetic_order": "none"}, "notes_on_the_results": {"notes": ["Part of Sc 3d lies far down, among the s bands, which pull its lower mark down to −9.2 eV, and can pull its centre too, which comes out at −3.57 eV, so neither is given as a value.", "Part of Hf 5d lies far down, among the s bands, which pull its lower mark down to −11.1 eV, and can pull its centre too, which comes out at −4.26 eV, so neither is given as a value.", "Within 1.5 eV of the Fermi level the density of states, per eV and atom and averaged over about 0.1 eV, is highest (1.27) at the upper end of that range. Unaveraged, it is under 0.002, as in a gap or a very light band, from about −1.47 to −1.17 eV."]}, "run_times": {"this_property": ["Our DFT code, r²SCAN single point with density of states (13 atoms, 6×6×6 k-mesh, 11×11×11 k-mesh for the density of states): 38 s on 16 vCPUs (AMD EPYC)."]}}